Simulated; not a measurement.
{"formula": "KLuSiS4", "space_group": "P2_1", "property": "effective masses", "method": {"name": "r²SCAN without spin–orbit coupling or phonons, as the bare bands' conductivity masses, averaged over each edge's carriers at 300 K", "program": "The DFT code and BoltzTraP2 26.3.1", "known_error": "In our tests against HSE06 with spin–orbit coupling, r²SCAN's mean masses were 8% off for the electrons of 12 semiconductors and 13% off for the holes of nine, which were mostly too light."}, "notes": ["A carrier's mass is the harmonic mean over directions.", "The distance to the next band is the least at one k-point, among the states within 0.1 eV of the edge.", "Coordinates of k are in the reciprocal axes of the conventional cell.", "The remaining notes are on the crystal's structure and ground state.", "The gap in r²SCAN is typically 20 to 30% too narrow, by our tests."], "caution": "The crystal's structure or ground state is in some doubt; see the notes after the results.", "values": {"electron_mass_mₑ": 1.3, "electron_masses_by_direction_mₑ": {"along b": 0.81, "at 2° from a": 0.99, "at 2° from the normal to the ab plane": 10}, "electron_density_of_states_mass_mₑ": 2.2, "effective_density_of_conduction_states_at_300_K_per_cm3": 8.3e+19, "conduction_bottom_at": "near k = (0.46, 0, −0.14)", "distance_to_the_next_conduction_band_eV": 0.35, "hole_mass_mₑ": 2.2, "hole_masses_by_direction_mₑ": {"along b": 1.2, "at 12° from [10−1]": 2.2, "at 6° from [101]": 8.3}, "hole_density_of_states_mass_mₑ": 3.6, "effective_density_of_valence_states_at_300_K_per_cm3": 1.7e+20, "valence_top_at": "near k = (0.35, 0, −0.6)", "distance_to_the_next_valence_band_eV": 0.01}, "structure": {"cell": {"a": 6.319, "b": 6.575, "c": 8.564, "beta": 107.51}, "sites": [["K", "2a", 0.2345, 0, 0.4362], ["Lu", "2a", 0.2697, 0.0218, 0.9506], ["Si", "2a", 0.2776, 0.4831, 0.1717], ["S", "2a", 0.0718, 0.4245, 0.9306], ["S", "2a", 0.078, 0.4846, 0.3279], ["S", "2a", 0.4781, 0.7505, 0.783], ["S", "2a", 0.4786, 0.7485, 0.1965]], "relaxed_in": "r²SCAN", "starting_structure": "a guess, made by putting other elements into another crystal's structure, and relaxing or resizing it with learned potentials"}, "ground_state": {"method": "r²SCAN", "program": "dft", "energy_above_hull_meV_per_atom": 0, "magnetic_order": "none"}, "notes_on_the_results": {"notes": ["The remaining notes are on the crystal's structure and ground state.", "Learned potentials relaxed some other structures of this formula and put them higher, and DFT didn't calculate them, so one may still be lower."]}, "run_times": {"this_property": ["r²SCAN single point with band energies, 5 runs (14 atoms, 30 k-points): from 11 s (bands at 53 k-points) to 32 s (bands at 320 k-points) on 16 vCPUs (AMD EPYC), summing to 2.3 min.", "r²SCAN single point with band energies, 2 runs (14 atoms, 30 k-points): 9 s (bands at 1 k-point) and 16 s (bands at 5 k-points) on 4 vCPUs (AMD EPYC).", "BoltzTraP2, band interpolation and Boltzmann transport (14 atoms, 6 bands, 554 irreducible k-points): 18 s on 4 vCPUs (Intel Xeon).", "Together these used 39 vCPU-minutes."]}}